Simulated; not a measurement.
{"film": "amorphous In–Ga–Zn oxide (In:Ga:Zn = 2:1:3)", "defect": "two H in an oxygen vacancy", "series": "Pairs of H in oxygen vacancies in amorphous In–Ga–Zn oxide (In:Ga:Zn = 2:1:3), from site to site", "method": "Plane-wave PAW DFT in our DFT code, at the one k-point (¼, ¼, ¼) and at the film's own fixed lattice. r²SCAN found the structures, with the middle of a smooth cutoff at 330 eV in the searches and then at 540 eV. HSE06, DD-PBE0 and HISS are single points at those structures, at 510 eV. DD-PBE0 has 1/ε∞ = 0.26 of exact exchange, by the film's calculated ε∞, and HISS is a double range-separated hybrid. An even number of electrons was relaxed without spin, and then tested for a lower magnetic state in r²SCAN, but in the hybrids only at saddles with a narrow gap. \"HSE06, relaxed\" is no single point, but has each structure converged again in HSE06. At each charge DFT relaxed starting structures about the site, and for a full shell that stayed there a learned potential proposed more. The lowest form at the site was taken, which needn't be the lowest in the cell. Where hops were searched, it then settled, step by step, into any lower minimum that it reaches with its electrons kept, either over less than 0.2 eV or, if that minimum is no hop away, by a way no higher than its lowest hop. Values are for the settled form unless they say otherwise. At charge 0 only forms with both H on metals were searched, and others may lie lower. At +2, which was searched less widely, the pair is H₂, or one H on metal with a hydroxyl near it. A hop moves an O or H by over 1.5 Å to another site, or changes what an H is bonded to. It keeps any trapped electrons at every minimum and saddle on its way, and in r²SCAN has a barrier back of at least 0.15 eV. Its barrier is r²SCAN's highest saddle over the start, with no zero-point energy or correction for images. Where it has several, those within 0.1 eV of that one were tested too, and some lower ones, as where its prefactor is large. Its rate adds the waiting time over any of them that lengthens the wait by a quarter or more in some method. An untested one may still be the slowest. A rate is along that one way, and counts no time in any minimum but the start. A hop's end may fall further. A single hop may be undone, so these aren't the activation energies of diffusion. Climbing-image nudged elastic bands (NEBs) ran towards the likeliest neighbouring minima. A saddle was sought at each hump, and any that converged was relaxed down both sides, until saddles, or NEBs with no hump, joined the two ends, or a few rounds had run. The lowest hops found are given, with each sort of end in turn. Rates are from harmonic transition-state theory with quantum modes and no thermal expansion, times Skodje and Truhlar's tunnelling factor for a parabolic barrier. A prefactor is one saddle's rate divided by exp(−barrier/kT), so it includes the zero-point energy, which the barrier leaves out. Every method's rate has r²SCAN's prefactor, in which any other mode within 15 cm⁻¹ of zero counts as 15. The modes are the whole cell's, at the lower cutoff. Structures and charges are r²SCAN's. In, Ga and Zn count as bonded to O within 2.65, 2.35 and 2.5 Å, and to H within 2.45, 2.2 and 2.25. A bond to O is broken or made if it passes that by 0.15 Å on both sides. Coordinates are in Å from the O, the vacant site, the H or the middle of two H.", "film's_making": "The film is modelled by 7 cubic, periodic and stoichiometric cells of 162 atoms, with no surface and no hydrogen of their own. A learned potential cooled each from a melt, at 10 K/ps from 1,900 to 700 K, at no pressure. 3 more of this film's cells were dropped for beginning to crystallise. r²SCAN relaxed the cells to zero pressure, though a cube keeps a shear stress of about 1 GPa, and aged them: it put a vacancy (neutral, and +2) or a proton at each O, or a hydride beside each metal atom, relaxed, undid that and relaxed again, and kept any form that was over 0.04 eV lower with no O–O or metal–metal bond. A wider search can still find lower ones. A sputtered or ALD film isn't made so, and its structure may differ.", "known_errors": "At 34 sites r²SCAN's search was repeated with twice the effort and another seed. Of their 50 lowest barriers, 37 stayed within 0.05 eV. The rest moved by a median of 24%, and three several-fold, mostly as the defect began in another form. At the full cutoff and with opposite finite differences, 12 hops' r²SCAN prefactors moved by 0.08 of a decade (root mean square; 20%), but the harmonic approximation itself wasn't tested. Converged again in cells eight times as large, in r²SCAN at the lower cutoff, 61 barriers moved by 0.10 eV (root mean square; 12% of their mean), and most where the defect rearranges the film widely. Nine more had saddles whose filled level lay over r²SCAN's conduction edge or within 0.3 eV of it, and at least four of those ionised. Even with their electrons kept at the defect, the nine fell by 25% on average (17% in HSE06 at those structures), and two by over 75%. At the same structures, 31 r²SCAN barriers differed in VASP by 0.05 eV (root mean square; 6%). Against the RPA at the same structures, 36 barriers of defects with H were on average 12% lower in r²SCAN, and 7 to 8% in HSE06 and DD-PBE0, while HISS's scattered by 12%. For 24 of bare vacancies, the root mean square difference was 5% in HSE06 and DD-PBE0, 10% in r²SCAN and 14% in HISS.", "lab_check": "We found no measured barrier or rate that is known to be this defect's, so these values are unchecked. Models of films' anneals and transistors' drift that were built on like calculations have missed their tests against measurements.", "cell": {"atoms": "In24 Ga12 Zn36 O90", "side_Å": 12.63, "film's_density_g/cm³": 6.06}, "site": "cell 2, site 155 (InGaZn2), an O that was chosen at random, apart from its cell's others", "charges": [{"charge": "0", "start": {"vacant_O_site_in_the_perfect_film": {"its_metals_(and_how_many_O_each_has)": "Ga at 1.86 Å (4 O), Zn at 1.99 Å (4 O), Zn at 2.07 Å (4 O), In at 2.24 Å (6 O)", "Bader_charge_e": -1.3, "electron's_potential_energy_over_the_mean_at_O_eV": -0.7}, "hydrogen_is": "two H on metals", "hydrogen": [{"nearest_O_Å": 2.549, "its_metals": "Zn at 1.62 Å (3 O), Zn at 1.74 Å (3 O)", "other_H_Å": 2.195, "Bader_charge_e": -0.46}, {"nearest_O_Å": 2.555, "its_metals": "Ga at 1.61 Å (3 O), In at 2.04 Å (5 O)", "other_H_Å": 2.195, "Bader_charge_e": -0.44}]}, "search": "31 relaxations at neighbouring places, 24 NEBs and 30 saddles", "hops": [{"hop": "H moves among the metals", "saddles_on_the_way": 1, "H_moves_Å": [1.6, 1.22], "film's_change": {"furthest_move": "O by 0.99 Å", "move_over_0.5_Å": "3 O", "bonds_broken": "1 In–O, 1 Ga–O and 1 Zn–O", "bonds_made": "1 In–O and 1 Zn–O"}, "saddle": {"its_unstable_mode_moves_most": "H", "hydrogen": [{"nearest_O_Å": 2.521, "its_metals": "Zn at 1.54 Å (2 O), Zn at 2.05 Å (3 O)", "other_H_Å": 2.028, "Bader_charge_e": -0.41}, {"nearest_O_Å": 2.595, "its_metals": "Ga at 1.55 Å (3 O), Zn at 2.13 Å (3 O)", "other_H_Å": 2.028, "Bader_charge_e": -0.43}], "atoms_within_3.5_Å_of_the_moving_H_xyz": "H 0.00 0.00 0.00; Zn 0.40 1.34 0.64; H 0.94 -0.51 -1.72; Zn -1.19 -0.46 -1.60; O -0.15 -2.42 0.68; In 1.88 -1.76 0.23; O -1.57 1.79 1.11; O -2.55 -0.88 -0.28; O 1.95 -0.64 2.02; Zn 0.26 -1.75 2.51; Ga 1.49 0.61 -2.64; Ga -2.98 0.60 0.74; O -1.49 1.17 -2.57; O 1.75 2.55 1.07; O -0.97 -2.12 -2.49"}, "end": {"hydrogen_is": "two H on metals", "hydrogen": [{"nearest_O_Å": 2.628, "its_metals": "Zn at 1.61 Å (2 O), In at 1.89 Å (5 O)", "other_H_Å": 2.091, "Bader_charge_e": -0.43}, {"nearest_O_Å": 2.591, "its_metals": "Ga at 1.58 Å (3 O), Zn at 1.81 Å (3 O)", "other_H_Å": 2.091, "Bader_charge_e": -0.45}]}, "end_over_the_start_eV": {"r²SCAN": 0.0, "HSE06": 0.07, "DD-PBE0": 0.08, "HISS": 0.15, "HSE06, relaxed": 0.06}, "barrier_eV": {"r²SCAN": 0.31, "HSE06": 0.31, "DD-PBE0": 0.31, "HISS": 0.29, "HSE06, relaxed": 0.24}, "barrier's_range_across_methods": {"eV": 0.07, "percent_of_their_mean": 23}, "notes": ["It has no rates, as the start or the saddle has another imaginary mode, or the saddle none."]}, {"hop": "from two H on metals to one H on metal and a hydroxyl", "saddles_on_the_way": 1, "H_moves_Å": [0.13, 1.68], "film's_change": {"furthest_move": "In by 0.92 Å", "move_over_0.5_Å": "1 In and 1 Zn", "bonds_broken": "2 In–O and 1 Ga–O", "bonds_made": "1 Ga–O"}, "saddle": {"its_unstable_mode_moves_most": "H", "hydrogen": [{"nearest_O_Å": 2.545, "its_metals": "Zn at 1.60 Å (3 O), Zn at 1.78 Å (3 O)", "other_H_Å": 2.376, "Bader_charge_e": -0.47}, {"nearest_O_Å": 1.422, "next_O_Å": 2.55, "between_those_O_Å": 3.02, "nearest_O's_metals": "Zn at 1.93 Å (3 O), In at 2.12 Å (5 O), In at 2.14 Å (6 O)", "its_metals": "Ga at 1.80 Å (3 O), In at 2.11 Å (4 O)", "other_H_Å": 2.376, "Bader_charge_e": -0.07}], "atoms_within_3.5_Å_of_the_moving_H_xyz": "H 0.00 0.00 0.00; O -1.19 -0.70 -0.33; Ga 0.75 1.56 -0.49; In 1.04 -0.30 1.81; Zn -2.11 0.77 0.51; H -0.89 1.68 1.43; O 0.14 1.24 -2.22; O 1.15 -2.15 0.87; In -0.90 -2.54 0.73; In -1.23 -1.13 -2.40; O -0.97 -1.23 2.51; O 2.62 1.56 -0.49; O 0.10 -2.81 -1.65; O -2.42 2.31 -0.57; O 0.60 3.41 -0.26; Ga 1.86 -2.85 -0.77", "imaginary_wavenumber_cm⁻¹": 1131}, "end": {"hydrogen_is": "one H on metal and a hydroxyl", "hydrogen": [{"nearest_O_Å": 2.493, "its_metals": "Zn at 1.61 Å (3 O), Zn at 1.69 Å (3 O)", "other_H_Å": 2.885, "Bader_charge_e": -0.47}, {"nearest_O_Å": 0.977, "next_O_Å": 2.37, "between_those_O_Å": 2.89, "nearest_O's_metals": "Zn at 1.99 Å (3 O), In at 2.21 Å (5 O), In at 2.23 Å (5 O)", "other_H_Å": 2.885, "Bader_charge_e": 0.54}], "trapped_electrons": {"of_the_highest_filled_level": "In with 3 O has 15% (and gains 0.65 e), Ga with 3 O has 13% (and gains 0.57 e)", "closest_of_those_metals": "In–Ga at 2.65 Å, against 3.54 in the perfect film"}}, "end_over_the_start_eV": {"r²SCAN": 0.16, "HSE06": 0.03, "DD-PBE0": 0.03, "HISS": 0.16, "HSE06, relaxed": 0.03}, "barrier_eV": {"r²SCAN": 0.93, "HSE06": 0.98, "DD-PBE0": 1.01, "HISS": 1.27, "HSE06, relaxed": 0.99}, "barrier's_range_across_methods": {"eV": 0.35, "percent_of_their_mean": 34}, "zero-point_change_eV": -0.08, "rates": {"100 °C": {"prefactor_THz": 540.0, "log10_of_the_rate_per_second": {"r²SCAN": 2.2, "HSE06": 1.4, "DD-PBE0": 1.1, "HISS": -2.5, "HSE06, relaxed": 1.4}, "range_in_decades": 4.7, "H's_rate_over_D's": 2.9}, "250 °C": {"prefactor_THz": 210.0, "log10_of_the_rate_per_second": {"r²SCAN": 5.4, "HSE06": 4.8, "DD-PBE0": 4.6, "HISS": 2.0, "HSE06, relaxed": 4.8}, "range_in_decades": 3.4, "H's_rate_over_D's": 2.0}, "400 °C": {"prefactor_THz": 140.0, "log10_of_the_rate_per_second": {"r²SCAN": 7.2, "HSE06": 6.8, "DD-PBE0": 6.6, "HISS": 4.6, "HSE06, relaxed": 6.8}, "range_in_decades": 2.6, "H's_rate_over_D's": 1.7}}}, {"hop": "from two H on metals to H₂", "saddles_on_the_way": 1, "H_moves_Å": [0.97, 2.77], "film's_change": {"furthest_move": "In by 0.87 Å", "move_over_0.5_Å": "1 In and 1 Zn", "bonds_broken": "1 In–O and 1 Ga–O", "bonds_made": "1 In–O, 1 Ga–O and 1 Zn–O"}, "saddle": {"its_unstable_mode_moves_most": "H", "hydrogen": [{"nearest_O_Å": 2.455, "its_metals": "Zn at 1.64 Å (3 O), Zn at 2.02 Å (4 O)", "other_H_Å": 1.09, "Bader_charge_e": -0.33}, {"nearest_O_Å": 2.559, "its_metals": "Ga at 1.81 Å (3 O), In at 2.13 Å (4 O), Zn at 2.18 Å (3 O)", "other_H_Å": 1.09, "Bader_charge_e": -0.18}], "atoms_within_3.5_Å_of_the_moving_H_xyz": "H 0.00 0.00 0.00; H -0.63 0.82 0.35; Ga 0.82 0.09 -1.61; In 1.07 -1.74 0.64; Zn -0.21 1.02 1.91; O 0.71 1.97 -1.47; Zn -2.27 -0.96 -0.88; O 0.77 -0.65 2.54; Zn -1.19 2.36 -0.83; O -2.26 0.79 -1.57; O -1.29 -2.38 -1.50; O 2.69 0.04 -1.59; O -0.91 -2.71 1.40; O 0.23 -0.35 -3.29; O -2.28 1.28 2.10; O 1.28 2.28 2.20", "imaginary_wavenumber_cm⁻¹": 756}, "end": {"hydrogen_is": "H₂", "hydrogen": [{"nearest_O_Å": 2.055, "its_metals": "Zn at 1.88 Å (4 O), Zn at 2.19 Å (5 O)", "other_H_Å": 0.764, "Bader_charge_e": -0.02}, {"nearest_O_Å": 2.044, "its_metals": "Zn at 1.94 Å (4 O), Zn at 2.14 Å (5 O)", "other_H_Å": 0.764, "Bader_charge_e": 0.0}], "trapped_electrons": {"of_the_highest_filled_level": "In with 4 O has 15% (and gains 0.64 e), Ga with 3 O has 14% (and gains 0.58 e)", "closest_of_those_metals": "In–Ga at 2.66 Å, against 3.54 in the perfect film"}}, "end_over_the_start_eV": {"r²SCAN": 0.6, "HSE06": 0.6, "DD-PBE0": 0.61, "HISS": 0.8, "HSE06, relaxed": 0.6}, "barrier_eV": {"r²SCAN": 1.13, "HSE06": 1.21, "DD-PBE0": 1.24, "HISS": 1.45, "HSE06, relaxed": 1.21}, "barrier's_range_across_methods": {"eV": 0.32, "percent_of_their_mean": 26}, "zero-point_change_eV": -0.07, "rates": {"100 °C": {"prefactor_THz": 100.0, "log10_of_the_rate_per_second": {"r²SCAN": -1.2, "HSE06": -2.3, "DD-PBE0": -2.7, "HISS": -5.6, "HSE06, relaxed": -2.4}, "range_in_decades": 4.3, "H's_rate_over_D's": 2.1}, "250 °C": {"prefactor_THz": 58.0, "log10_of_the_rate_per_second": {"r²SCAN": 2.9, "HSE06": 2.1, "DD-PBE0": 1.9, "HISS": -0.2, "HSE06, relaxed": 2.1}, "range_in_decades": 3.1, "H's_rate_over_D's": 1.7}, "400 °C": {"prefactor_THz": 45.0, "log10_of_the_rate_per_second": {"r²SCAN": 5.2, "HSE06": 4.6, "DD-PBE0": 4.4, "HISS": 2.8, "HSE06, relaxed": 4.6}, "range_in_decades": 2.4, "H's_rate_over_D's": 1.6}}}]}], "note_on_the_runs": "A run of rough relaxations has up to four, with the time of all and the steps of the longest.", "run_times": ["rough r²SCAN relaxations of a search, in our DFT code, 8 runs (163 atoms): 211 to 563 s each on 8 vCPUs (AMD EPYC).", "rough r²SCAN bands, with their saddles and descents, in our DFT code, 24 runs (163 atoms): 63 to 2,667 s each on 8 vCPUs (AMD EPYC, Intel Xeon).", "r²SCAN saddle search and single point, in our DFT code, 3 runs (163 atoms): 211 to 245 s each on 8 vCPUs (AMD EPYC, Intel Xeon).", "single points in HSE06, DD-PBE0, HISS, with the search for lower states, in our DFT code, 6 runs (163 atoms): 41 to 90 s each on one H100.", "HSE06 saddle search and single point, in our DFT code, 3 runs (163 atoms): 35 to 59 s each on one H100.", "r²SCAN relaxation and single point, in our DFT code, 3 runs (163 atoms): 145 to 323 s each on 8 vCPUs (AMD EPYC, Intel Xeon).", "HSE06 relaxation and single point, in our DFT code, 3 runs (163 atoms): 25 to 30 s each on one H100.", "the whole cell's rough r²SCAN force constants, by finite differences, in our DFT code, 4 runs (163 atoms): 173 to 191 s each on one H100."]}